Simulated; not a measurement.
{"material": "C222₁ BaNb₂O₆(010) on Fddd Sc₂S₃(001)", "family": "junctions of semiconductors and insulators", "design": {"substrate": "Sc2S3", "film": "BaNb2O6", "fit": 1}, "method": "One abrupt interface between two stoichiometric slabs in vacuum, at 0 K, with the film strained to the substrate. Indices are on the axes of each space group's standard setting. Each crystal was relaxed beforehand in r²SCAN+rVV10 in VASP. The learned potential PET-MAD ranked its faces and endings, and with D3 chose the arrangement, and but for magnetic metals and some other magnets set the film's thinning and inner displacements and each slab's far face, which DFT holds as they are. r²SCAN+rVV10 in our DFT code (PAW, 480 eV, dipole correction) relaxed up to 6 Å on each side of the interface, and the same atoms of each slab alone, for up to three pairs of endings. The values are those of the pair with the highest work of separation less the cost of its two cuts, which is the potential's less what the bare slabs gain in DFT. Band edges are those of the unstrained bulk crystals in HSE06, plus any spin–orbit shift from r²SCAN in VASP, lined up by the atoms' potentials in each slab's middle, and followed to the interface along any field there.", "check_against_measurements": {"summary": "The valence offsets were compared with published measurements on 103 pairs, whatever face was measured, and the conduction offsets on 40, many of them derived from measured gaps. They were 0.91 and 0.93 eV off (root mean square). Half of the valence offsets were within 0.38 eV, but 19 missed by over 1 eV, and the worst by 3.9 eV. Sorted afterwards, those with a face that is said to be made neutral by a partly filled plane, or with a warning of a field, did no better than predicting no change, and those with a gap of over 6 eV were about 1.2 eV off. The work and the dipole are unchecked. About a fifth of the library was added after this comparison: most of its magnets, ordered alloys and semimetals, every crystal of over 24 atoms, and those with Pr, Nd or a noble gas.", "properties": {"valence offset": {"bar": "missed, with a mean error in a change of 0.92 eV, against a bar of 0.35 and 1.76 for predicting no change", "least_change_taken_as_resolved": "0.95 eV"}, "conduction offset": {"bar": "missed, with a mean error in a change of 0.70 eV, against a bar of 0.35 and 1.42 for predicting no change", "least_change_taken_as_resolved": "0.95 eV"}}}, "known_limit": "An outer plane is only partly filled on BaNb₂O₆(010) (which keeps O₂ of a plane of O₄). Such a face's bare levels may be far from a real surface's, and so may the line-up where the crystals hardly bond. The comparison with measurements didn't count these among its partly filled polar planes. Our DFT code often warns that a k-mesh, which is shifted off Γ, lacks the crystal's symmetry. For 107 bulk crystals with that warning, the HSE06 gaps were within 0.1 eV of VASP's. Its effect on the slabs is untested.", "warnings": ["Only those faces of BaNb₂O₆ that have small cells were tried, so it may have one of lower energy.", "Nothing tests whether the two crystals would react, or whether this interface could be grown. Other faces, endings or oxygen contents can give very different values."], "substrate": {"formula": "Sc2S3", "space_group": "Fddd", "lattice_lengths_A": [7.385, 10.382, 22.053], "face": "(001)", "cells_in_the_ending": 1, "outer_planes_before_relaxing": "ScS₂, Sc₂S₂ at 1.8 Å", "hse06_gap_eV": 1.93, "r2scan_rvv10_gap_without_spin_orbit_coupling_eV": 1.31, "spin_orbit_coupling_included": false, "bare_ionisation_energy_eV": 6.01, "bare_electron_affinity_eV": 4.08}, "film": {"formula": "BaNb2O6", "space_group": "C222_1", "lattice_lengths_A": [7.748, 12.237, 10.291], "face": "(010)", "cells_in_the_ending": 1, "outer_planes_before_relaxing": "O₂, BaO₂ at 0.9 Å, BaNb₄O₂ at 1.6 Å, O₂ at 2.0 Å", "note": "The lattice lengths are the unstrained crystal's, and the bare levels the strained film's.", "hse06_gap_eV": 4.34, "r2scan_rvv10_gap_without_spin_orbit_coupling_eV": 3.36, "spin_orbit_coupling_included": true, "bare_ionisation_energy_eV": 7.77, "bare_electron_affinity_eV": 3.43}, "fit": "1 cell of BaNb₂O₆(010) on 2 of Sc₂S₃(001), with [100] along [100], in 76.7 Å² and 188 atoms; the film is strained by +0.9% and −4.7% in the plane and +1.1% along its normal", "values": {"valence_offset_eV": -2.78, "conduction_offset_eV": -0.37, "work_of_separation_J_per_m2": 0.96, "shortest_distance_across_A": 2.02, "interface_dipole_eV": -1.02, "alignment": "staggered (type II), with the lower conduction edge in BaNb₂O₆ and the higher valence edge in Sc₂S₃"}, "standard_errors": {}, "definitions": {"valence_offset_eV": "The film's valence edge less the substrate's.", "conduction_offset_eV": "The film's conduction edge less the substrate's.", "work_of_separation_J_per_m2": "The energy to part the interface into two relaxed slabs, with the film still strained.", "shortest_distance_across_A": "The shortest distance between an atom of the substrate and one of the film.", "interface_dipole_eV": "How far joining raises the film's levels against the substrate's, from where a common vacuum level puts them."}, "search": ["the learned potential PET-MAD, with D3's dispersion, relaxed 32 placings, and has a work of separation of 1.04 J/m² for this one", "Sc₂S₃ ends, before relaxing and in one cell of its face, in ScS₂, Sc₂S₂ at 1.8 Å", "BaNb₂O₆ ends, before relaxing and in one cell of its face, in O₂, BaO₂ at 0.9 Å, BaNb₄O₂ at 1.6 Å, O₂ at 2.0 Å", "BaNb₂O₆ is chiral, and the search may have laid it in either hand"], "other_endings": [], "bonding": "shortest distance across 2.02 Å (O–Sc, the film's atom first); contacts within 1.17 times their covalent radii and 0.7 Å of both atoms' shortest: O–Sc 2.6 per nm² at 2.02–2.03 Å, Ba–S 2.6 per nm² at 3.19 Å", "structure": {"cell_A": [[-4.281, 6.018, 0.0], [-8.46, -6.018, 0.0], [0.0, 0.0, 53.76]], "symbols": "Sc S S Sc S S Sc S S Sc Sc S S Sc S S Sc S S Sc Sc S S Sc S S Sc S S Sc Sc S S Sc S S Sc S S Sc Sc S S Sc S S Sc S S Sc Sc S S Sc S S Sc S S Sc Sc S S Sc S S Sc S S Sc Sc S S Sc S S Sc S S Sc O O Ba O O O O Ba Nb Nb Nb Nb O O O O O O O O O O O O Nb Nb Nb Nb Ba O O O O Ba O O O O Ba O O O O Ba Nb Nb Nb Nb O O O O O O O O O O O O Nb Nb Nb Nb Ba O O O O Ba O O O O Ba O O O O Ba Nb Nb Nb Nb O O O O O O O O O O O O Nb Nb Nb Nb Ba O O O O Ba O O", "substrate_atoms": 80, "positions_from_the_learned_potential_A": [[-10.6, -3.0, 6.83], [-8.63, -1.59, 6.57], [-4.11, 1.59, 6.57], [-7.42, -3.01, 8.31], [-1.09, 1.5, 8.44], [-11.66, -1.5, 8.44], [-9.56, 0.0, 8.34], [-4.24, 1.57, 10.17], [-8.5, -1.57, 10.17], [-2.14, 3.01, 10.29], [-7.42, -3.01, 12.05], [-3.21, 4.45, 12.11], [-9.53, -4.45, 12.11], [-0.0, 0.0, 13.84], [-8.45, -1.55, 13.9], [-4.29, 1.55, 13.9], [-2.14, 3.01, 13.95], [-9.47, -4.54, 15.68], [-3.27, 4.54, 15.68], [-7.42, -3.01, 15.74], [-0.0, 0.0, 17.56], [-4.32, 1.53, 17.62], [-8.42, -1.53, 17.62], [-3.19, 0.0, 19.36], [-3.24, 4.56, 19.41], [-1.04, 1.46, 19.41], [-5.33, 3.01, 19.46], [-8.49, -1.44, 21.2], [-4.26, 1.44, 21.2], [-4.28, 6.02, 21.25], [-3.19, 0.01, 23.06], [-1.08, 1.44, 23.12], [-11.66, -1.44, 23.12], [-2.14, 3.01, 24.94], [-4.22, 1.49, 24.89], [-8.53, -1.49, 24.89], [-0.0, -0.0, 24.98], [-11.64, -1.52, 26.72], [-1.1, 1.52, 26.72], [-9.55, 0.05, 26.6], [-4.23, -3.0, 6.83], [-2.26, -1.59, 6.57], [-10.48, 1.59, 6.57], [-5.33, 3.01, 8.31], [-7.46, 1.5, 8.44], [-5.29, -1.5, 8.44], [-3.19, 0.0, 8.34], [-6.33, -4.45, 10.17], [-6.41, 4.45, 10.17], [-4.23, -3.01, 10.29], [-5.33, 3.01, 12.05], [-5.3, -1.57, 12.11], [-7.44, 1.57, 12.11], [-6.37, 0.0, 13.84], [-6.36, 4.47, 13.9], [-6.38, -4.47, 13.9], [-8.51, 3.01, 13.95], [-7.38, 1.48, 15.68], [-5.36, -1.48, 15.68], [-5.33, 3.01, 15.74], [-6.37, 0.0, 17.56], [-6.41, -4.49, 17.62], [-6.33, 4.49, 17.62], [-9.56, 0.0, 19.36], [-5.33, -1.46, 19.41], [-7.41, 1.46, 19.41], [-7.42, -3.01, 19.46], [-2.12, -1.44, 21.2], [-10.63, 1.44, 21.2], [-6.37, 0.0, 21.25], [-9.55, -0.01, 23.06], [-7.46, 1.44, 23.08], [-5.28, -1.44, 23.08], [-8.51, 3.01, 24.91], [-10.62, 1.49, 24.89], [-2.13, -1.49, 24.89], [-6.37, -0.0, 24.95], [-5.24, -1.48, 26.62], [-7.5, 1.47, 26.62], [-3.19, -0.05, 26.6], [-3.81, -0.12, 47.19], [-8.94, 0.07, 47.18], [-6.37, -0.01, 46.09], [-1.02, 1.13, 45.94], [-11.73, -1.16, 45.95], [-6.16, 4.49, 45.87], [-6.58, -4.52, 45.86], [-8.51, 3.0, 45.29], [-8.2, -3.75, 45.23], [-4.55, 3.71, 45.24], [-2.85, 0.29, 45.76], [-9.91, -0.33, 45.75], [-9.15, -2.16, 45.61], [-3.61, 2.12, 45.65], [-6.68, -2.14, 44.57], [-6.07, 2.12, 44.57], [-4.26, -0.44, 44.6], [-8.49, 0.41, 44.59], [-8.27, -3.95, 43.4], [-4.47, 3.91, 43.42], [-2.12, 0.45, 43.45], [-10.63, -0.47, 43.44], [-7.39, 3.79, 42.9], [-9.64, 2.2, 42.89], [-6.7, -2.39, 42.69], [-6.04, 2.37, 42.68], [-3.59, -0.35, 42.65], [-9.16, 0.32, 42.65], [-2.15, 2.99, 42.3], [-8.32, -1.41, 42.34], [-4.43, 1.38, 42.35], [-5.49, -1.21, 41.92], [-7.26, 1.19, 41.92], [-4.3, 5.99, 41.75], [-5.6, 3.4, 40.96], [-7.13, -3.42, 40.94], [-2.9, -0.39, 40.89], [-9.82, 0.36, 40.87], [-8.52, 2.99, 40.05], [-3.02, 4.21, 39.91], [-9.7, -4.24, 39.9], [-4.06, 1.64, 39.5], [-8.65, -1.65, 39.47], [-6.37, -0.01, 39.3], [-10.2, -0.62, 39.14], [-2.54, 0.59, 39.12], [-4.84, 3.45, 39.22], [-7.9, -3.48, 39.23], [-11.64, 0.76, 38.9], [-5.37, 5.24, 38.93], [-8.79, 0.87, 38.39], [-3.92, -0.88, 38.4], [-6.41, 2.62, 38.42], [-6.32, -2.64, 38.4], [-10.29, -0.9, 37.25], [-2.43, 0.89, 37.25], [-4.24, 3.38, 37.24], [-8.49, -3.41, 37.22], [-5.29, 0.77, 36.74], [-7.44, -0.78, 36.71], [-8.88, 0.56, 36.52], [-3.85, -0.58, 36.51], [-5.83, 2.57, 36.41], [-6.91, -2.61, 36.42], [-4.28, 6.0, 36.35], [-10.41, 1.64, 36.15], [-6.6, 4.36, 36.18], [-7.62, 1.78, 35.73], [-5.11, -1.79, 35.73], [-2.14, 3.0, 35.59], [-3.46, 0.39, 34.78], [-9.27, -0.41, 34.76], [-5.04, 2.62, 34.71], [-7.68, -2.65, 34.68], [-6.38, -0.02, 33.98], [-0.88, 1.17, 33.73], [-11.85, -1.19, 33.74], [-6.22, 4.61, 33.3], [-6.53, -4.64, 33.27], [-8.52, 2.99, 33.26], [-8.13, -3.64, 32.98], [-4.61, 3.62, 32.98], [-2.74, 0.37, 33.02], [-10.0, -0.39, 33.02], [-9.5, -2.25, 32.74], [-3.25, 2.22, 32.75], [-6.67, -2.03, 32.29], [-6.07, 2.02, 32.3], [-4.24, -0.45, 32.22], [-8.5, 0.42, 32.21], [-8.12, -3.87, 31.06], [-4.61, 3.86, 31.07], [-2.11, 0.41, 31.05], [-10.62, -0.43, 31.03], [-7.2, 3.78, 30.35], [-5.51, -3.79, 30.35], [-6.73, -2.31, 30.49], [-6.01, 2.28, 30.5], [-3.62, -0.43, 30.12], [-9.12, 0.42, 30.11], [-10.6, -3.02, 30.23], [-8.3, -1.47, 29.79], [-4.43, 1.45, 29.8], [-5.44, -1.1, 29.87], [-7.28, 1.08, 29.87], [-4.28, 6.01, 29.39], [-2.71, -0.35, 28.51], [-10.03, 0.34, 28.51]], "relaxed_positions_A": [[-10.6, -3.0, 6.83], [-8.63, -1.59, 6.57], [-4.11, 1.59, 6.57], [-7.42, -3.01, 8.31], [-1.09, 1.5, 8.44], [-11.66, -1.5, 8.44], [-9.56, 0.0, 8.34], [-4.24, 1.57, 10.17], [-8.5, -1.57, 10.17], [-2.14, 3.01, 10.29], [-7.42, -3.01, 12.05], [-3.21, 4.45, 12.11], [-9.53, -4.45, 12.11], [0.0, 0.0, 13.84], [-8.45, -1.55, 13.9], [-4.29, 1.55, 13.9], [-2.14, 3.01, 13.95], [-9.47, -4.54, 15.68], [-3.27, 4.54, 15.68], [-7.42, -3.01, 15.74], [0.0, 0.0, 17.56], [-4.32, 1.53, 17.62], [-8.42, -1.53, 17.62], [-3.19, 0.0, 19.36], [-3.24, 4.56, 19.41], [-1.04, 1.46, 19.41], [-5.33, 3.01, 19.46], [-8.49, -1.44, 21.2], [-4.26, 1.44, 21.2], [-4.28, 6.02, 21.25], [-3.19, 0.0, 23.04], [-1.08, 1.44, 23.15], [-11.66, -1.44, 23.15], [-2.14, 3.01, 24.93], [-4.21, 1.49, 24.91], [-8.53, -1.49, 24.91], [0.0, -0.0, 24.97], [-11.63, -1.53, 26.75], [-1.11, 1.53, 26.75], [-9.56, 0.06, 26.58], [-4.23, -3.0, 6.83], [-2.26, -1.59, 6.57], [-10.48, 1.59, 6.57], [-5.33, 3.01, 8.31], [-7.46, 1.5, 8.44], [-5.29, -1.5, 8.44], [-3.19, 0.0, 8.34], [-6.33, -4.45, 10.17], [-6.41, 4.45, 10.17], [-4.23, -3.01, 10.29], [-5.33, 3.01, 12.05], [-5.3, -1.57, 12.11], [-7.44, 1.57, 12.11], [-6.37, 0.0, 13.84], [-6.36, 4.47, 13.9], [-6.38, -4.47, 13.9], [-8.51, 3.01, 13.95], [-7.38, 1.48, 15.68], [-5.36, -1.48, 15.68], [-5.33, 3.01, 15.74], [-6.37, 0.0, 17.56], [-6.41, -4.49, 17.62], [-6.33, 4.49, 17.62], [-9.56, 0.0, 19.36], [-5.33, -1.46, 19.41], [-7.41, 1.46, 19.41], [-7.42, -3.01, 19.46], [-2.12, -1.44, 21.2], [-10.63, 1.44, 21.2], [-6.37, 0.0, 21.25], [-9.55, -0.01, 23.04], [-7.46, 1.44, 23.1], [-5.28, -1.44, 23.1], [-8.51, 3.01, 24.91], [-10.62, 1.49, 24.89], [-2.12, -1.49, 24.89], [-6.37, -0.0, 24.97], [-5.22, -1.48, 26.66], [-7.52, 1.47, 26.66], [-3.18, -0.06, 26.58], [-3.81, -0.11, 47.19], [-8.94, 0.08, 47.18], [-6.37, -0.0, 46.09], [-1.02, 1.13, 45.94], [-11.73, -1.15, 45.95], [-6.16, 4.49, 45.87], [-6.58, -4.51, 45.86], [-8.51, 3.0, 45.29], [-8.2, -3.74, 45.23], [-4.55, 3.71, 45.24], [-2.85, 0.3, 45.76], [-9.9, -0.32, 45.75], [-9.15, -2.15, 45.61], [-3.61, 2.12, 45.65], [-6.68, -2.14, 44.57], [-6.06, 2.12, 44.57], [-4.26, -0.44, 44.6], [-8.49, 0.42, 44.59], [-8.27, -3.94, 43.4], [-4.47, 3.92, 43.42], [-2.11, 0.45, 43.45], [-10.63, -0.47, 43.44], [-7.39, 3.79, 42.9], [-9.64, 2.21, 42.89], [-6.7, -2.39, 42.68], [-6.04, 2.38, 42.68], [-3.58, -0.35, 42.65], [-9.16, 0.33, 42.65], [-2.15, 3.0, 42.3], [-8.32, -1.41, 42.34], [-4.43, 1.39, 42.35], [-5.49, -1.2, 41.92], [-7.25, 1.19, 41.92], [-4.3, 6.0, 41.75], [-5.6, 3.41, 40.96], [-7.13, -3.41, 40.94], [-2.9, -0.38, 40.89], [-9.82, 0.37, 40.87], [-8.52, 3.0, 40.05], [-3.02, 4.22, 39.91], [-9.7, -4.23, 39.9], [-4.06, 1.65, 39.5], [-8.65, -1.65, 39.47], [-6.36, -0.01, 39.3], [-10.19, -0.62, 39.14], [-2.54, 0.6, 39.12], [-4.84, 3.46, 39.22], [-7.9, -3.48, 39.23], [-11.63, 0.77, 38.9], [-5.37, 5.24, 38.93], [-8.79, 0.88, 38.39], [-3.92, -0.88, 38.4], [-6.41, 2.62, 38.42], [-6.32, -2.64, 38.4], [-10.29, -0.89, 37.25], [-2.43, 0.89, 37.25], [-4.24, 3.39, 37.24], [-8.49, -3.4, 37.22], [-5.29, 0.77, 36.74], [-7.44, -0.78, 36.71], [-8.88, 0.56, 36.52], [-3.85, -0.58, 36.5], [-5.83, 2.58, 36.41], [-6.91, -2.6, 36.42], [-4.28, 6.01, 36.35], [-10.41, 1.64, 36.15], [-6.6, 4.37, 36.18], [-7.62, 1.78, 35.73], [-5.11, -1.79, 35.73], [-2.14, 3.0, 35.59], [-3.46, 0.4, 34.78], [-9.27, -0.4, 34.76], [-5.04, 2.63, 34.7], [-7.68, -2.64, 34.68], [-6.38, -0.01, 33.96], [-0.88, 1.18, 33.73], [-11.86, -1.2, 33.73], [-6.21, 4.62, 33.3], [-6.53, -4.64, 33.28], [-8.52, 3.0, 33.15], [-8.13, -3.63, 32.96], [-4.61, 3.62, 32.96], [-2.73, 0.37, 33.01], [-10.0, -0.39, 33.01], [-9.51, -2.25, 32.74], [-3.24, 2.23, 32.75], [-6.68, -2.04, 32.28], [-6.06, 2.03, 32.29], [-4.26, -0.43, 32.24], [-8.48, 0.41, 32.22], [-8.13, -3.88, 31.05], [-4.6, 3.87, 31.06], [-2.11, 0.42, 31.06], [-10.63, -0.44, 31.04], [-7.24, 3.78, 30.42], [-5.49, -3.79, 30.42], [-6.72, -2.32, 30.47], [-6.01, 2.3, 30.48], [-3.63, -0.42, 30.1], [-9.11, 0.4, 30.1], [-10.6, -3.02, 30.19], [-8.32, -1.46, 29.79], [-4.42, 1.45, 29.81], [-5.46, -1.09, 29.9], [-7.27, 1.07, 29.9], [-4.28, 6.01, 29.33], [-2.7, -0.39, 28.53], [-10.04, 0.39, 28.52]], "largest_force_eV_per_A": 0.016}, "run_times": ["structure search with the learned potential PET-MAD and D3 (188 atoms): 438 s on 16 vCPUs (AMD EPYC).", "r²SCAN+rVV10 potentials and edges of a bulk crystal in our DFT code, 2 runs (20 to 36 atoms): 6 to 14 s each on 16 vCPUs (AMD EPYC).", "HSE06 band edges of a bulk crystal in our DFT code, 2 runs (20 to 36 atoms): 10 to 18 s each on 60 vCPUs (AMD EPYC).", "r²SCAN+rVV10 relaxation of a slab in our DFT code, 3 runs (80 to 188 atoms): 18 to 465 s each on 16 vCPUs (AMD EPYC, Intel Xeon).", "r²SCAN+rVV10 single point of a slab in our DFT code, 3 runs (80 to 188 atoms): 33 to 272 s each on 16 vCPUs (AMD EPYC)."]}